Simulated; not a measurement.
{"material": "YPt2Si2", "structure_type": "space group I4/mmm", "space_group": "I4/mmm (139)", "method": "Plane-wave PAW DFT, on a perfect, fully ordered crystal. r²SCAN, PBEsol and RPBE each relaxed it at 0 K within its space group, and searched its primitive cell for a lower electronic or magnetic state. Each keeps its own lattice. The main method is r²SCAN, whose lattice and moments any further method takes, with no such search. Spin–orbit coupling is left out unless it's named. The values are thermal means at 295 K over the interpolated bands' Fermi surface, of both spins. ρλ is the resistivity times the mean free path if every state has the same path, and at equal specularity and reflection a lower one usually means that walls and grain boundaries cost less. Its mean is that of the mean conductivity. The ballistic conductance is per area of the named plane. Sheets are counted in the double-zone scheme where the space group sticks bands together. These values have no lab check of their own.", "conventional_cell_by_method": {"r²SCAN": {"a_A": 4.174, "c_A": 9.8207}, "PBEsol": {"a_A": 4.1208, "c_A": 9.8831}, "RPBE": {"a_A": 4.2289, "c_A": 9.8996}}, "primitive_cell_in_r²SCAN": {"vectors_A": [[-2.087, 2.087, 4.9103], [2.087, -2.087, 4.9103], [2.087, 2.087, -4.9103]], "fractional_sites": [["Y", 0.0, 0.0, 0.0], ["Pt", 0.75, 0.25, 0.5], ["Pt", 0.25, 0.75, 0.5], ["Si", 0.3812, 0.3812, 0.0], ["Si", 0.6188, 0.6188, 0.0]]}, "doubts": ["Some of these results are doubtful; see the notes after them."], "by_method": {"r²SCAN": {"rho_lambda_1e-16_ohm_m2": {"along a": 12.7, "along c": 9.07, "mean": 11.2}, "ballistic_conductance_1e15_S_m2": {"(001)": 0.73, "(100)": 0.617, "(110)": 0.601, "(101)": 0.653, "(111)": 0.622, "mean over all planes": 0.669}, "area_of_both_spins_per_A2": 27.3, "mean_speed_1e5_m_s": 6.21, "states_per_eV_and_atom": 0.531}, "PBEsol": {"rho_lambda_1e-16_ohm_m2": {"along a": 12.5, "along c": 8.99, "mean": 11.0}, "ballistic_conductance_1e15_S_m2": {"(001)": 0.739, "(100)": 0.629, "(110)": 0.612, "(101)": 0.666, "(111)": 0.631, "mean over all planes": 0.679}, "area_of_both_spins_per_A2": 27.7, "mean_speed_1e5_m_s": 5.74, "states_per_eV_and_atom": 0.564}, "RPBE": {"rho_lambda_1e-16_ohm_m2": {"along a": 13.0, "along c": 9.14, "mean": 11.4}, "ballistic_conductance_1e15_S_m2": {"(001)": 0.726, "(100)": 0.603, "(110)": 0.593, "(101)": 0.64, "(111)": 0.614, "mean over all planes": 0.658}, "area_of_both_spins_per_A2": 26.8, "mean_speed_1e5_m_s": 5.87, "states_per_eV_and_atom": 0.575}, "r²SCAN with spin–orbit coupling": {"rho_lambda_1e-16_ohm_m2": {"along a": 13.6, "along c": 10.1, "mean": 12.2}, "ballistic_conductance_1e15_S_m2": {"(001)": 0.665, "(100)": 0.567, "(110)": 0.567, "(101)": 0.6, "(111)": 0.585, "mean over all planes": 0.617}, "area_of_both_spins_per_A2": 25.1, "mean_speed_1e5_m_s": 5.94, "states_per_eV_and_atom": 0.514}, "LAK": {"rho_lambda_1e-16_ohm_m2": {"along a": 12.7, "along c": 9.13, "mean": 11.2}, "ballistic_conductance_1e15_S_m2": {"(001)": 0.727, "(100)": 0.619, "(110)": 0.602, "(101)": 0.654, "(111)": 0.623, "mean over all planes": 0.668}, "area_of_both_spins_per_A2": 27.2, "mean_speed_1e5_m_s": 6.22, "states_per_eV_and_atom": 0.531}, "TASK": {"rho_lambda_1e-16_ohm_m2": {"along a": 12.8, "along c": 9.06, "mean": 11.3}, "ballistic_conductance_1e15_S_m2": {"(001)": 0.729, "(100)": 0.616, "(110)": 0.596, "(101)": 0.649, "(111)": 0.618, "mean over all planes": 0.666}, "area_of_both_spins_per_A2": 27.1, "mean_speed_1e5_m_s": 6.77, "states_per_eV_and_atom": 0.489}, "HSE06": {"rho_lambda_1e-16_ohm_m2": {"along a": 13.1, "along c": 8.83, "mean": 11.3}, "ballistic_conductance_1e15_S_m2": {"(001)": 0.744, "(100)": 0.609, "(110)": 0.587, "(101)": 0.645, "(111)": 0.611, "mean over all planes": 0.665}, "area_of_both_spins_per_A2": 27.1, "mean_speed_1e5_m_s": 7.01, "states_per_eV_and_atom": 0.475}}, "mean_rho_lambda": {"range_across_methods_as_percent_of_their_mean": 9.8, "over_copper's_in_the_same_functional": {"r²SCAN": 1.71, "PBEsol": 1.69, "RPBE": 1.65, "r²SCAN with spin–orbit coupling": 1.85, "LAK": 1.7, "TASK": 1.71, "HSE06": 1.71}}, "sheets_in_r²SCAN_at_0_K_with_at_least_1_percent_of_the_area": [{"copies": 1, "form": "open", "percent_of_the_area": 51.0, "mean_speed_1e5_m_s": 6.54}, {"copies": 1, "form": "open", "percent_of_the_area": 22.0, "mean_speed_1e5_m_s": 4.85}, {"copies": 1, "form": "closed, around holes", "percent_of_the_area": 21.0, "mean_speed_1e5_m_s": 7.26}, {"copies": 4, "form": "closed, around holes", "percent_of_the_area": 5.7, "mean_speed_1e5_m_s": 4.42}], "percent_of_the_projected_states_within_0.1_eV_of_the_Fermi_level_in_r²SCAN": {"Y s": 2, "Y p": 1, "Y d": 25, "Pt s": 3, "Pt p": 3, "Pt d": 38, "Si s": 3, "Si p": 25, "Si d": 1}, "notes_on_the_results": {"doubts": ["In PBEsol the program warned that its phonons hadn't converged with their meshes.", "Its lattice has imaginary harmonic phonons at 295 K in r²SCAN, PBEsol, RPBE and r²SCAN with spin–orbit coupling, of up to 7.1i meV. Whether the real crystal keeps this structure wasn't calculated."]}, "run_times": ["r²SCAN relaxation of the crystal, with a search for lower electronic states, in the DFT code (5 atoms): 278 s on 32 vCPUs (AMD EPYC).", "PBEsol relaxation of the crystal, with a search for lower electronic states, in the DFT code (5 atoms): 123 s on 32 vCPUs (AMD EPYC).", "RPBE relaxation of the crystal, with a search for lower electronic states, in the DFT code (5 atoms): 124 s on 32 vCPUs (AMD EPYC).", "r²SCAN Fermi surface, in the DFT code (5 atoms): 50 s on 16 vCPUs (Intel Xeon).", "PBEsol Fermi surface, in the DFT code (5 atoms): 18 s on 16 vCPUs (Intel Xeon).", "RPBE Fermi surface, in the DFT code (5 atoms): 36 s on 16 vCPUs (Intel Xeon).", "r²SCAN with spin–orbit coupling Fermi surface, in the DFT code (5 atoms): 99 s on 16 vCPUs (Intel Xeon).", "LAK Fermi surface, in the DFT code (5 atoms): 42 s on 16 vCPUs (Intel Xeon).", "TASK Fermi surface, in the DFT code (5 atoms): 46 s on 16 vCPUs (Intel Xeon).", "HSE06 Fermi surface, in the DFT code (5 atoms): 48 s on 16 vCPUs (Intel Xeon)."]}